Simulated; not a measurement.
{"formula": "La2Mo3O12", "space_group": "P-42_1m", "property": "Bader charges", "method": {"name": "r²SCAN, with Bader's analysis of the density", "program": "our DFT code", "known_error": "In our tests on over 100 crystals, our DFT code's and VASP's mean charges of an element differed by 0.01 e in the median, and by about 0.3 e at most, in perchlorates, where our DFT code's match a calculation with all the electrons."}, "notes": ["Sites are numbered by element in the order of the structure's list, and are given only where an element's atoms differ by 0.05 e or more.", "A Bader charge is not an oxidation state: in a salt it's usually smaller, and in an alloy it also counts how the atoms share the space.", "Our own script averages the atoms' charges, and gives any maximum of the density on a bond between two like atoms of a non-metal or metalloid to those atoms.", "The remaining notes are on the crystal's structure and ground state.", "In a wide-gap oxide of Ti, V, Nb, Ta, Mo or W, the gap in r²SCAN is typically 0 to 15% below the measured edge of absorption, by our tests."], "structure": {"cell": {"a": 7.67, "c": 10.978}, "sites": [["La", "4e", 0.1911, 0.6911, 0.262], ["Mo", "2a", 0, 0, 0], ["Mo", "4e", 0.2101, 0.7101, 0.6447], ["O", "4e", 0.1984, 0.6984, 0.4854], ["O", "4e", 0.3701, 0.8701, 0.6887], ["O", "8f", 0.0065, 0.7739, 0.7025], ["O", "8f", 0.0419, 0.8174, 0.0931]], "relaxed_in": "r²SCAN", "starting_structure": "a guess, made by putting other elements into another crystal's structure, and relaxing or resizing it with learned potentials"}, "values": {"mean_charges_e": {"La": 2.32, "Mo": 2.74, "O": -1.07}, "charges_of_unlike_sites_e": {"O1": -1.05, "O2": -1.14, "O3": -1.06, "O4": -1.06}, "mean_basin_volumes_Å3": {"La": 19.2, "Mo": 11.6, "O": 18.7}}, "ground_state": {"method": "r²SCAN", "program": "our DFT code", "energy_above_hull_meV_per_atom": 16, "magnetic_order": "none"}, "notes_on_the_results": {"notes": ["The basins leave out 8% of the cell, where the density is under 0.001 electrons per bohr³.", "The remaining notes are on the crystal's structure and ground state.", "The crystal lies 16 meV per atom above another structure of this formula, in space group C2/c."]}, "run_times": {"this_property": ["Our DFT code, r²SCAN single point with Bader charges (34 atoms, 64 k-points): 24 s on 16 vCPUs (AMD EPYC)."]}}